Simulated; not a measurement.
{"formula": "Mg2Rh4InGe", "space_group": "P4/mmm", "property": "plasma frequency and Fermi velocity", "method": {"name": "r²SCAN", "program": "The DFT code and BoltzTraP2 26.3.1", "known_error": "In our tests on 28 metals, its plasma frequencies missed the measured ones by 13% in the median and were mostly too high, most of all in the magnets Fe and FeSn, at 1.7 and 2.6 times the measured."}, "notes": ["BoltzTraP2 interpolated the bands from 396 irreducible k-points. The sums over the Fermi surface are at 300 K, without spin–orbit coupling. The plasma frequency is Drude's, unscreened. All electrons are taken to have one mean free path λ, which isn't calculated. Correlations that make electrons heavier are left out."], "structure": {"cell": {"a": 4.346, "c": 6.224}, "sites": [["Mg", "1a", 0, 0, 0], ["Mg", "1d", 0.5, 0.5, 0.5], ["Rh", "4i", 0, 0.5, 0.2351], ["In", "1b", 0, 0, 0.5], ["Ge", "1c", 0.5, 0.5, 0]], "relaxed_in": "r²SCAN", "starting_structure": "a guess, made by putting other elements into another crystal's structure, and relaxing or resizing it with learned potentials"}, "values": {"plasma_frequency_eV": 4.39, "rms_fermi_velocity_1e5_m_per_s": 7.11, "resistivity_times_mean_free_path_1e-16_ohm_m2": 21.9, "lowest_plasma_frequency_eV": 4.13, "highest_plasma_frequency_eV": 4.52, "resistivity_times_mean_free_path_along_best_axis_1e-16_ohm_m2": 20.7, "resistivity_times_mean_free_path_along_worst_axis_1e-16_ohm_m2": 24.8}, "ground_state": {"method": "r²SCAN", "program": "dft", "energy_above_hull_meV_per_atom": 0, "magnetic_order": "none"}, "notes_on_the_results": {"notes": ["The plasma frequency is 4.52 eV in the ab plane and 4.13 along c, with a root mean square of 4.39. On their own k-mesh, these sums have 0.21 states per eV and atom at the Fermi level.", "The resistivity times λ is 20.7 × 10⁻¹⁶ Ω m² in the ab plane and 24.8 along c, with a harmonic mean of 21.9."]}, "run_times": {"this_property": ["r²SCAN single point with band energies, 2 runs (8 atoms, 392 k-points): 14 s (bands at 75 k-points) and 14 s (bands at 168 k-points) on 4 vCPUs (AMD EPYC).", "r²SCAN single point with band energies, 3 runs (8 atoms, 392 k-points): from 7 s (bands at 320 k-points) to 12 s (bands at 396 k-points) on 16 vCPUs (AMD EPYC), summing to 31 s.", "BoltzTraP2, band interpolation and Boltzmann transport, 3 runs (8 atoms, 6 bands): from 9 s (75 irreducible k-points) to 11 s (396 irreducible k-points) on 4 vCPUs (Intel Xeon), summing to 31 s.", "Together these used 12 vCPU-minutes."]}}